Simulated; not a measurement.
{"property": "energy of slip along a plane", "host": "Pd", "host_structure": "fcc", "slip": "slip by 1/6[1 1 -2] on (1 1 1)", "condition": "+3% of normal strain", "series": ["The slip by 1/6[1 1 -2] on (1 1 1) in fcc Pd, by normal strain"], "definition": "It's the generalised stacking-fault energy: the excess over the perfect crystal, for each unit of area, as the crystal above a plane slips on that below. Its highest value is the unstable fault energy, and isn't a dislocation's Peierls barrier. On the straight path the atoms and the cell relax only along the normal. No atom relaxes along the vector, and the plane keeps its smallest cell, so a lower route may exist. The strain lies along the normal, with the plane's lattice held. Every functional's energy is at r²SCAN's constant normal stress, and counts the work done against that, which is most of the strain's effect, so their agreement on it says little.", "method": "r²SCAN, with plane waves and PAW, in a leaning periodic cell of 9 atoms with no vacuum, and one slip plane in its 21 Å. The learned potential PET-MAD mapped 77 shifts, up to 0.6 Å to either side of the straight path, in the unstrained neutral crystal. It found no route over 4% lower, and r²SCAN's top fell by under 2% when it was shaken and freed sideways. The plane waves faded out smoothly about a cutoff of 390 eV, with Gaussian smearing of 0.2 eV, and energies are taken to zero width. It was relaxed on 17×17×3 k-points, and its energy is on 31×31×4. r²SCAN gives the perfect crystal a moment of up to 0.39 μB an atom, though it isn't a magnet, so every run was without spin. PBEsol, RPBE and LDA repeated the highest points and the end as single points on r²SCAN's structures, at 360, 360 and 360 eV. The structures were scaled by 0.992 for PBEsol, 1.018 for RPBE and 0.982 for LDA, which brings the pure host to that functional's own volume. There is no spin–orbit coupling, and no vibration or temperature. Neighbours are listed out to 3.37 Å, or to 1.22 times the nearest one's distance if that is more.", "known_errors": "The energy of slip hasn't been checked against measurements. Cells half as long again moved six curves' tops by 0.3% on average. A search on a wider grid, with about four times the points, found no lower unbroken path for any of 20 curves drawn at random. The effect of strain or of carriers hasn't been checked against measurements.", "geometry_r2SCAN": {"vector_in_the_printed_cells_ang": [1.382, 0.798, 0.0], "its_length_ang": 1.596, "gap_between_the_atomic_planes_ang": 2.325}, "straight_path": {"highest_energy_mJ_per_m2": {"r2SCAN": 168, "PBEsol": 194, "RPBE": 136, "LDA": 211}, "agreement": "The methods agree on the sign. They span 75, or 42% of their mean size.", "its_share_of_the_vector": 0.6, "steepest_slope_r2SCAN_GPa": 2.71, "curve_r2SCAN": {"share_of_the_vector": [0.1, 0.2, 0.3, 0.4, 0.5, 0.6, 0.7, 0.8, 0.9, 1.0], "energy_mJ_per_m2": [16.0, 53.0, 95.7, 133, 158, 168, 163, 149, 132, 124], "restoring_stress_GPa": [1.93, 2.71, 2.62, 1.97, 1.04, 0.05, -0.78, -1.22, -1.01, 0.0], "expansion_along_the_normal_ang": [0.01, 0.03, 0.05, 0.07, 0.08, 0.08, 0.07, 0.06, 0.05, 0.04], "shortest_distance_across_the_plane_ang": ["Pd–Pd 2.78", "Pd–Pd 2.77", "Pd–Pd 2.76", "Pd–Pd 2.76", "Pd–Pd 2.76", "Pd–Pd 2.76", "Pd–Pd 2.77", "Pd–Pd 2.78", "Pd–Pd 2.81", "Pd–Pd 2.84"]}, "at_the_highest_point_r2SCAN": {"on_the_coarser_mesh_mJ_per_m2": 162, "nearest_inequivalent_atoms": [{"element": "Pd", "height_ang": -3.53, "neighbours_ang": "6 Pd at 2.765, 3 Pd at 2.819, 3 Pd at 2.827", "bader_charge_e": 0.0}, {"element": "Pd", "height_ang": -1.19, "neighbours_ang": "8 Pd at 2.765, 3 Pd at 2.827, 1 Pd at 3.271", "bader_charge_e": 0.0}], "cell_ang": [[2.765, 0.0, 0.0], [1.382, 2.394, 0.0], [0.829, 0.479, 21.003]], "atoms_ang": ["Pd 1.382 0.798 1.119", "Pd 2.765 1.596 3.444", "Pd 4.147 2.394 5.768", "Pd 1.382 0.798 8.102", "Pd 3.594 2.075 10.490", "Pd 0.829 0.479 12.824", "Pd 2.212 1.277 15.148", "Pd 3.594 2.075 17.472", "Pd 0.829 0.479 19.797"]}}, "energy_at_the_straight_path's_end_mJ_per_m2": {"r2SCAN": 124, "PBEsol": 132, "RPBE": 94.5, "LDA": 147}, "perfect_crystal_r2SCAN": {"space_group": "Fm-3m (225)", "unstrained_cell_to_which_the_indices_refer": {"a_ang": 3.91, "b_ang": 3.91, "c_ang": 3.91, "alpha": 90.0, "beta": 90.0, "gamma": 90.0}, "bulk_modulus_at_fixed_shape_and_sites_GPa": 184, "stress_xx_yy_zz_GPa_tension_positive": [3.6, 3.6, 7.2], "atoms": [{"element": "Pd", "neighbours_ang": "6 Pd at 2.765, 6 Pd at 2.820", "bader_charge_e": 0.0}]}, "run_times": ["r²SCAN relaxation of the perfect crystal, in the DFT code (1 atoms): 13 s on 8 vCPUs (AMD EPYC).", "a search of paths of slip on the learned potential PET-MAD (6 atoms): 13 s on 16 vCPUs (AMD EPYC).", "r²SCAN single points of the perfect crystal, in the DFT code (9 atoms): 85 s on 8 vCPUs (Intel Xeon).", "r²SCAN relaxations and single points along a slip, in the DFT code, 2 runs (9 atoms): 397 to 907 s each on 16 vCPUs (Intel Xeon 6975P-C).", "PBEsol search for the perfect crystal's volume, in the DFT code (1 atoms): 3 s on 8 vCPUs (AMD EPYC).", "PBEsol single points on r²SCAN's structures, in the DFT code (9 atoms): 39 s on 16 vCPUs (AMD EPYC 9755).", "RPBE search for the perfect crystal's volume, in the DFT code (1 atoms): 6 s on 8 vCPUs (AMD EPYC).", "RPBE single points on r²SCAN's structures, in the DFT code (9 atoms): 35 s on 16 vCPUs (Intel Xeon).", "LDA search for the perfect crystal's volume, in the DFT code (1 atoms): 5 s on 8 vCPUs (AMD EPYC).", "LDA single points on r²SCAN's structures, in the DFT code (9 atoms): 48 s on 16 vCPUs (Intel Xeon)."]}